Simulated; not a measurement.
{"title": "Diffusion of Mg through Nb₂N, as an interstitial", "series": ["Guests in Nb₂N, between the sites", "Mg in conducting nitrides, between the sites"], "method": "Plane-wave PAW DFT in our DFT code, in a neutral periodic cell of the ideal crystal, of fixed size, at 0 K, with no zero-point energy or spin–orbit coupling. The learned potential PET-OMat-S 1.0 proposed starting structures, and gives none of the values. r²SCAN relaxed them with quicker settings: a 2×2×2 k-mesh, a smearing of 0.2 eV, coarser grids, larger cores for a host's late metals, and plane waves that fade out around 390 eV. r²SCAN's energies are single points at those structures, on a 6×6×6 mesh (interpolated from a coarser one) with that cutoff at 510 eV and a search for lower electronic and magnetic states, and are extrapolated from a smearing of 0.1 eV to none. PBEsol, RPBE and optB86b-vdW gave single points on the coarse mesh, with spin only where r²SCAN has moments and with those structures stretched to each one's own lattice, and take r²SCAN's correction for the mesh.", "search": "The potential found 15 forms and tried 56 paths between them. r²SCAN then made 21 relaxations, screened the saddles that could matter by single points, and made 10 climbing-image elastic bands, from bent starts. No saddle's vibrations were calculated. The search lets the guest push out a host atom that stays near, but adds no other defect to the ideal crystal. This is diffusion through the perfect lattice, while in a real film grain boundaries are often much faster.", "definitions": "The migration barrier is the highest saddle of the lowest path found on which the guest can travel without end, over the defect's lowest form. The highest saddle over the guest's own element is the solution energy plus the barrier. The guest comes from hexagonal close-packed Mg. A relaxation volume is by how much the defect would swell the crystal at a fixed shape (which the bulk modulus also assumes), and directions are on the conventional cell's three axes.", "known_errors": "Interstitials' barriers in compounds haven't been checked against measurements. In tests, a final mesh 1.6 times as dense moved 9 barriers by 0.01 eV on average (0.4% of their size, and 0.03 eV at most), and 21 vacancies' formation energies by 0.03 eV on average (1.4% of their size, and 0.13 eV at most). Cells of twice the size moved 14 barriers by 0.09 eV on average (3.0% of their size, and 0.39 eV at most), and 12 vacancies' formation energies by 0.07 eV on average (2.3% of their size, and 0.29 eV at most). VASP in our DFT code's place moved 7 barriers by 0.01 eV on average (0.3% of their size, and 0.02 eV at most), and 4 vacancies' formation energies by 0.01 eV on average (0.3% of their size, and 0.02 eV at most). The search can miss a lower path or form. Of 53 routes that a test searched again, twice as hard and with other potentials, 4 ended with a saddle or a resting form over 0.1 eV lower, and 2 with one that much higher, by up to 23% of the barrier. ", "host": {"name": "Nb₂N", "structure": "ε-Fe₂N type, a hexagonal metal with half its octahedral holes filled", "space_group": "P-31m (162)", "r²SCAN lattice constants, Å": [5.304, 5.304, 4.977], "r²SCAN bulk modulus, GPa": 270, "supercell": "108 sites, at least 11.72 Å from their images", "formation energy, eV per atom": {"r²SCAN": -1.05, "PBEsol": -1.07, "RPBE": -0.81, "optB86b-vdW": -1.05}, "r²SCAN mean Bader charges, e": {"Nb": 0.89, "N": -1.78}, "r²SCAN chemical potentials, in eV from the pure elements'": {"Nb-rich": {"Nb": 0.0, "N": -3.15}, "N-rich": {"Nb": -1.58, "N": 0.0}}}, "values": {"migration barrier, eV": {"r²SCAN": 1.46, "PBEsol": 1.19, "RPBE": 1.28, "optB86b-vdW": 1.19}, "solution energy, eV": {"r²SCAN": 6.59, "PBEsol": 6.78, "RPBE": 6.57, "optB86b-vdW": 6.57}, "highest saddle over the guest's own element, eV": {"r²SCAN": 8.05, "PBEsol": 7.97, "RPBE": 7.85, "optB86b-vdW": 7.76}, "directions": "That barrier is for travel within the (0 0 1) plane or any equivalent.", "migration barrier in all three dimensions, eV": {"r²SCAN": 1.54, "PBEsol": 1.51, "RPBE": 1.44, "optB86b-vdW": 1.45}, "agreement": "r²SCAN, PBEsol, RPBE and optB86b-vdW put the migration barrier from 1.19 to 1.46 eV, a spread of 18% of r²SCAN's value."}, "rates": {"about": "Each is log₁₀ of a rate in s⁻¹, as ν exp(−E/kT) with that functional's energy. ν is 4.7 THz, the frequency in a sine-shaped well of the limiting hop's r²SCAN height, length and mass. That leaves out the entropy and the number of equivalent hops, which can add two or more decades, and an error of 0.1 eV is 0.75 decades at 400 °C.", "one interstitial's passages over the highest saddle": {"100 °C": {"r²SCAN": -7.1, "PBEsol": -3.3, "RPBE": -4.6, "optB86b-vdW": -3.4}, "400 °C": {"r²SCAN": 1.7, "PBEsol": 3.8, "RPBE": 3.1, "optB86b-vdW": 3.8}, "800 °C": {"r²SCAN": 5.8, "PBEsol": 7.1, "RPBE": 6.7, "optB86b-vdW": 7.1}}}, "the lowest form, in r²SCAN": {"form": "The guest lies off the sites, 0.92 Å from the nearest. Empty or shared site: N (0.9 Å from the guest). An atom of N (3.3 Å from the guest) lies off the sites, 2.15 Å from an atom of Nb.", "guest's nearest atoms' distances, Å": {"Nb": [2.37, 2.37, 2.37, 2.77, 2.77, 2.77]}, "guest's Bader charge, e": 1.4, "guest's Bader volume, Å³": 5.2, "guest's moment, μB": 0.0, "relaxation volume, Å³": 19.2, "atoms around the guest (x y z from it, Å)": "Nb -1.35 -1.87 -0.54; Nb 2.30 -0.23 -0.53; Nb -0.94 2.11 -0.54; Nb -1.80 -0.05 2.11; Nb 0.94 -1.53 2.11; Nb 0.86 1.58 2.11; Nb -1.76 0.02 -2.76; Nb 0.86 -1.53 -2.76; Nb 0.90 1.51 -2.76; N 0.00 0.00 3.29; N -2.78 -1.57 0.99; N 2.75 -1.62 0.99; N 0.03 3.19 0.99"}, "the highest saddle, in r²SCAN": {"on a hop in which": "the guest moves 3.04 Å", "guest's nearest atoms' distances, Å": {"Nb": [2.26, 2.26, 2.68, 2.68, 2.68, 2.68], "N": [2.68, 2.68]}, "guest's Bader charge, e": 1.28, "guest's Bader volume, Å³": 5.7, "guest's moment, μB": 0.0, "relaxation volume, Å³": 15.8, "atoms around the guest (x y z from it, Å)": "Nb 0.67 -1.16 1.82; Nb -0.67 1.16 -1.82; N 1.34 -2.32 0.00; Nb 0.42 2.32 1.27; Nb -2.22 0.80 1.27; Nb 2.22 -0.79 -1.28; Nb -0.42 -2.32 -1.28; N -1.34 2.32 -0.01; N 1.35 0.75 2.59; N -1.33 -0.80 2.59; N 1.32 0.80 -2.59; N -1.35 -0.75 -2.59; Nb 3.04 0.75 1.26; Nb -2.17 -2.26 1.26; Nb -3.04 -0.75 -1.26; Nb 2.17 2.26 -1.26"}, "path": {"about": "Energies here are r²SCAN's with the quicker settings, over form A, which is the lowest with the final ones. These hops can be repeated without end, and each round advances the guest by 2.65 Å along [0 1 0] on average.", "forms": {"A": {"energy, eV": 0.0, "form": "The guest lies off the sites, 0.92 Å from the nearest. Empty or shared site: N (0.9 Å from the guest). An atom of N (3.3 Å from the guest) lies off the sites, 2.15 Å from an atom of Nb."}, "B": {"energy, eV": 0.53, "form": "The guest lies off the sites, 2.08 Å from the nearest."}}, "hops": [{"from": "B", "to": "B", "in which": "the guest moves 3.04 Å", "top, eV": 1.54}]}, "run_times": ["r²SCAN relaxation of the perfect supercell, in our DFT code (108 atoms): 61 s on 16 vCPUs (AMD EPYC).", "r²SCAN single points at the full cutoff, on the fine mesh with a search for lower electronic states, and on the coarse mesh, in our DFT code (108 atoms): 679 s on 16 vCPUs (AMD EPYC).", "single points in PBEsol, RPBE, optB86b-vdW, in our DFT code (108 atoms): 146 s on 8 vCPUs (AMD EPYC).", "relaxations of a reference crystal or molecule in each functional, in our DFT code, 8 runs (1 to 9 atoms): 6 to 87 s each on 8 vCPUs (AMD EPYC).", "a search for forms and paths with the learned potential PET-OMat-S 1.0, which only proposes structures, 2 runs (109 atoms): 674 to 1,011 s each on 8 vCPUs (AMD EPYC, Intel Xeon).", "a stretch of the search for the lowest path, which is many r²SCAN relaxations and elastic bands, in our DFT code (109 atoms): 359 s on one H100.", "r²SCAN single points at the full cutoff, on the fine mesh with a search for lower electronic states, and on the coarse mesh, in our DFT code, 3 runs (109 atoms): 34 to 38 s each on one H100.", "single points in PBEsol, RPBE, optB86b-vdW, in our DFT code (109 atoms): 26 s on one H100."]}